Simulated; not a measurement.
{"film": "amorphous InGaZnO₄", "defect": "one F in place of an O", "series": "F atoms in place of O in amorphous InGaZnO₄, from site to site", "method": "Plane-wave PAW DFT in our DFT code, at the one k-point (¼, ¼, ¼) and at the film's own fixed lattice. r²SCAN found the structures, with the middle of a smooth cutoff at 330 eV in the searches and then at 540 eV. HSE06, DD-PBE0 and HISS are single points at those structures, at 510 eV. DD-PBE0 has 1/ε∞ = 0.276 of exact exchange, by the film's calculated ε∞, and HISS is a double range-separated hybrid. An even number of electrons was relaxed without spin, and then tested for a lower magnetic state in r²SCAN, but not in the hybrids. \"HSE06, relaxed\" is no single point, but has each structure converged again in HSE06. At each charge DFT relaxed starting structures about the site. Where a first round of those gave a form of the wanted sort, with an even number of electrons, a learned potential proposed more. The lowest form of that sort was taken, which needn't be the lowest in the cell. Where hops were searched, it then settled, step by step, into any lower minimum that it reaches with its charge kept, either over less than 0.2 eV or, if that minimum is no hop away, by a way no higher than its lowest hop. The film wasn't annealed about it. At +1 it's the ion F⁻ at the chosen O's site, or within 2.5 Å of it. At −1, r²SCAN searched for a form that traps two further electrons on metals, of which one lies within 4.2 Å of that site or of the ion. Where there is none, or the level (+1/−1) lies over the conduction edge, it's a shallow donor as far as this search shows, and any such trap is at most metastable. Its starts had the ion at or beside its site, so that form and level are for an ion that has had no time to diffuse away. Parting into a neutral vacancy and a distant ion is often lower, and is estimated apart, where both were calculated. That adds the vacancy's formation energy to that of the added ion that is its cell's lowest in r²SCAN, with no interaction or barrier. Charge 0 wasn't searched, since all three traps of one electron that we tested gave it to the band in a larger cell. A hop moves the defect by over 1.5 Å, or changes which anions are bonded to each other. It keeps its charge all the way, and in r²SCAN has a barrier back of at least 0.15 eV. Ways on which the charge leaves for a band weren't aimed at, and don't count. A move of under 2.5 Å counts only if the ion both loses a metal and gains one. Changing places with an O was hardly searched. A hop may only cross the void that it's in, and leaving that can take several times as much, so the lowest doesn't show how mobile it is. Its hops were aimed at places between the film's atoms. Most leave its own site vacant, though an O may move in. Those by way of a second vacancy, which may be far lower, weren't searched. A hop's barrier is r²SCAN's highest saddle over the start, with no zero-point energy or correction for images. Where it has several, those within 0.1 eV of that one were tested too, and some lower ones, as where its prefactor is large. Its rate adds the waiting time over any of them that lengthens the wait by a quarter or more in some method. An untested one may still be the slowest. A rate is along that one way, and counts no time in any minimum but the start. A hop's end may fall further. A single hop may be undone, so these aren't the activation energies of diffusion. Climbing-image nudged elastic bands (NEBs) ran towards the likeliest neighbouring minima. A saddle was sought at each hump, and any that converged was relaxed down both sides, until saddles, or NEBs with no hump, joined the two ends, or a few rounds had run. The lowest hops found are given, with each sort of end in turn. Rates are from harmonic transition-state theory with quantum modes and no thermal expansion, times Skodje and Truhlar's tunnelling factor for a parabolic barrier. A prefactor is one saddle's rate divided by exp(−barrier/kT), so it includes the zero-point energy, which the barrier leaves out. Every method's rate has r²SCAN's prefactor, in which any other mode within 15 cm⁻¹ of zero counts as 15. The modes are the whole cell's, at the lower cutoff. Structures and charges are r²SCAN's. A way that was still unjoined after a few rounds of NEBs was dropped, unless those put it under every joined hop, in which case more were run. In, Ga and Zn count as bonded to O, F or N within 2.65, 2.35 and 2.5 Å, and to Cl within 0.35 more. Two anions are bonded within 2.1 Å, or 2.3 with Cl. A metal's count of O leaves out an added O₂. Its bond to O is broken or made if it passes that length by 0.15 Å on both sides.", "film's_making": "The film is modelled by 8 cubic, periodic and stoichiometric cells of 168 atoms, with no surface and no hydrogen of their own. A learned potential cooled each from a melt, at 10 K/ps from 1,900 to 700 K, at no pressure. r²SCAN relaxed the cells to zero pressure, though a cube keeps a shear stress of about 1 GPa, and aged them: it put a vacancy (neutral, and +2) or a proton at each O, or a hydride beside each metal atom, relaxed, undid that and relaxed again, and kept any form that was over 0.04 eV lower with no O–O or metal–metal bond. A wider search can still find lower ones. A sputtered or ALD film isn't made so, and its structure may differ.", "known_errors": "At 14 sites of seven such defects in two compositions, r²SCAN's search was repeated with about twice the starts and paths. Two, of F and Cl in an O's place, found lower starts and hadn't ended. Of the others' 14 lowest barriers, eight stayed within 0.05 eV, and six fell, by 3 to 23%, so a lower hop is often missed. Converged again in cells four times as large, in r²SCAN at the lower cutoff, 13 barriers moved by 0.06 eV (root mean square; 4% of their mean), and one of them by about 20%. Another, which moves 26 atoms, didn't converge there. At the same structures, 94 r²SCAN barriers, none of them O₂'s, differed in VASP by 0.05 eV (root mean square; 4% of their mean), and the oxide ion's by 9%. Against the RPA at the same structures, 131 barriers of F, Cl, N₂ and the oxide ion differed by 8% in r²SCAN, 4% in HSE06, 5% in DD-PBE0 and 14% in HISS (root mean squares, over their mean of 1.3 eV). These defects' prefactors weren't tested, and nor was the harmonic approximation.", "lab_check": "We know of no measured barrier or rate that is surely this defect's, so these values are unchecked.", "cell": {"atoms": "In24 Ga24 Zn24 O96", "side_Å": 12.93, "film's_density_g/cm³": 5.84}, "site": "cell 1, site 94 (In3), an O that was chosen at random, apart from its cell's others", "charges": [{"charge": "+1", "start": {"it_is": "a fluoride ion", "its_anions": [{"atom": "F", "its_metals_(and_how_many_O_each_has)": "In at 2.07 Å (4 O), In at 2.20 Å (5 O), In at 2.42 Å (5 O)", "Bader_charge_e": -0.8}]}, "search": "18 relaxations at neighbouring places, 20 NEBs and 20 saddles, some of which may be the same", "hops": [{"hop": "F moves to another place", "its_move_Å": 3.43, "its_metals": {"kept": "none", "lost": "In3", "gained": "In2Ga"}, "from_its_site_at_the_start_and_the_end_Å": [0.2, 3.5], "an_O_ends_within_1_Å_of_where_it_was": false, "saddles_on_the_way": 2, "film's_change": {"furthest_move": "F by 3.43 Å", "move_over_0.5_Å": "1 F, 2 O and 2 Zn", "bonds_broken": "1 Ga–O and 1 Zn–O", "bonds_made": "1 In–O and 2 Zn–O"}, "saddle": {"its_unstable_mode_moves_most": "F", "its_anions": [{"atom": "F", "its_metals_(and_how_many_O_each_has)": "Ga at 1.95 Å (4 O), In at 2.14 Å (5 O)", "Bader_charge_e": -0.81}], "atoms_within_3.5_Å_of_the_moving_F_xyz": "F 0.00 0.00 0.00; Ga -1.28 1.27 -0.74; In 1.55 -1.18 0.89; O -1.46 -0.42 -1.78; O -0.89 1.98 1.19; O 2.32 0.83 0.46; Zn 1.00 1.62 1.72; O 0.55 -0.23 2.60; O 0.39 -2.71 0.15; In -1.46 0.25 2.38; O -0.10 2.66 -1.19; In 1.94 1.88 -1.37; O -3.12 1.27 -0.60; Ga -1.32 -3.14 0.44; In -0.18 -0.57 -3.39", "imaginary_wavenumber_cm⁻¹": 120}, "end": {"it_is": "a fluoride ion", "its_anions": [{"atom": "F", "its_metals_(and_how_many_O_each_has)": "Ga at 2.07 Å (4 O), In at 2.13 Å (4 O), In at 2.43 Å (5 O)", "Bader_charge_e": -0.8}]}, "end_over_the_start_eV": {"r²SCAN": 1.46, "HSE06": 1.48, "DD-PBE0": 1.5, "HISS": 1.54, "HSE06, relaxed": 1.49}, "barrier_eV": {"r²SCAN": 1.75, "HSE06": 1.76, "DD-PBE0": 1.77, "HISS": 1.83, "HSE06, relaxed": 1.76}, "barrier's_range_across_methods": {"eV": 0.08, "percent_of_their_mean": 5}, "repeats": [{"method": "Exact exchange with RPA correlation in our DFT code, on r²SCAN's orbitals, with a screening cutoff of 200 eV and at the same k-point and structures. The program warns of so coarse a mesh, but in one InGaZnO₄ cell a 2×2×2 one moved a level and two barriers of vacancies or H by under 0.01 eV (about 1% of a barrier).", "barrier_eV": 1.79}, {"method": "r²SCAN in VASP 6.6.1, with its usual PAW potentials (In_d, Ga_d, Zn, O and F), at 600 eV and at the same k-point and structures. Where a filled level lies within 0.5 eV of the conduction edge, the lower of a singlet and a triplet is taken. A charged cell's PBEsol start warns of BRMIX, as it begins from neutral atoms.", "barrier_eV": 1.76}], "zero-point_change_eV": -0.01, "rates": {"100 °C": {"prefactor_THz": 8.6, "log10_of_the_rate_per_second": {"r²SCAN": -10.7, "HSE06": -10.8, "DD-PBE0": -11.0, "HISS": -11.8, "HSE06, relaxed": -10.8}, "range_in_decades": 1.1}, "250 °C": {"prefactor_THz": 8.5, "log10_of_the_rate_per_second": {"r²SCAN": -4.0, "HSE06": -4.0, "DD-PBE0": -4.1, "HISS": -4.7, "HSE06, relaxed": -4.0}, "range_in_decades": 0.8}, "400 °C": {"prefactor_THz": 8.5, "log10_of_the_rate_per_second": {"r²SCAN": -0.2, "HSE06": -0.2, "DD-PBE0": -0.3, "HISS": -0.8, "HSE06, relaxed": -0.2}, "range_in_decades": 0.6}}}], "barriers_of_the_other_hops_that_were_found,_in_r²SCAN_at_the_lower_cutoff_eV": [2.05, 2.4, 2.62, 2.77], "notes": ["r²SCAN's search also met a minimum 0.83 eV under the start, with the defect 3.1 Å away and 4 of the atoms moved by over 0.5 Å."]}], "note_on_the_runs": "A run of rough relaxations has up to four, with the time of all and the steps of the longest.", "run_times": ["rough r²SCAN relaxations of a search, in our DFT code, 3 runs (168 atoms): 259 to 1,148 s each on 8 vCPUs (AMD EPYC, Intel Xeon).", "rough r²SCAN relaxations of a search, in our DFT code, 2 runs (168 atoms): 323 to 1,272 s each on 4 vCPUs (AMD EPYC, Intel Xeon).", "rough r²SCAN bands, with their saddles and descents, in our DFT code, 16 runs (168 atoms): 284 to 5,463 s each on 4 vCPUs (AMD EPYC, Intel Xeon).", "rough r²SCAN bands, with their saddles and descents, in our DFT code, 4 runs (168 atoms): 356 to 2,343 s each on 8 vCPUs (AMD EPYC, Intel Xeon).", "r²SCAN saddle search and single point, in our DFT code (168 atoms): 460 s on 8 vCPUs (Intel Xeon).", "single points in HSE06, DD-PBE0, HISS, with the search for lower states, in our DFT code, 2 runs (168 atoms): 39 to 44 s each on one H100.", "HSE06 saddle search and single point, in our DFT code (168 atoms): 31 s on one H100.", "r²SCAN relaxation and single point, in our DFT code (168 atoms): 609 s on 8 vCPUs (Intel Xeon).", "HSE06 relaxation and single point, in our DFT code (168 atoms): 23 s on one H100.", "the whole cell's rough r²SCAN force constants, by finite differences, in our DFT code, 2 runs (168 atoms): 204 to 242 s each on one H100.", "single point with r²SCAN, then the RPA, in our DFT code, 2 runs (168 atoms): 100 to 107 s each on one H100."]}